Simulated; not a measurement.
{"material": "amorphous Si₅₄Sr₃₁Ti₈Ta₇ oxide", "family": "silicate, aluminate and oxynitride glasses", "design": {"Al": 0, "Mg": 0, "Sr": 31, "La": 0, "Y": 0, "Sc": 0, "Ta": 7, "Ti": 8, "nitrogen": 0}, "nominal_atomic_percent": {"Si": 19.82, "Sr": 11.38, "Ti": 2.94, "Ta": 2.57, "O": 63.3}, "method": "One small cell of this glass, which a learned potential quenched from the melt. r²SCAN in the DFT code relaxed the atoms without spin, in a cell whose volume the potential had set, and HSE06 was run on the result. A gap lies between a cell's highest filled and lowest empty levels at Γ, so tail and defect states count. The formation energy is from the elements' crystals and O₂ and N₂ molecules, with no correction. The quench is many orders of magnitude faster than any real melt's, and the glass has no hydrogen or pores, so a deposited film may be denser or lighter. This composition may crystallise or unmix when it is really melted.", "check_against_measurements": "None of these values has been checked against measurements.", "atoms_in_the_cell": {"O": 50, "Si": 16, "Sr": 9, "Ta": 2, "Ti": 2}, "shows_crystalline_order": false, "formation_energy_ev_per_atom": -3.091, "r2scan_gap_ev": 3.595, "hse06_gap_ev": 4.936, "relaxation": {"converged": true, "steps": 14, "energy_change_ev": -0.321, "largest_force_left_ev_per_angstrom": 0.042}, "structure_from_the_learned_potential": {"cubic_cell_side_angstrom": 10.557, "positions_angstrom": {"O": [[5.122, 2.516, 8.579], [2.674, 5.393, 5.891], [7.693, 3.105, 2.047], [2.714, 6.026, 8.477], [9.249, 8.587, 7.266], [6.206, 7.86, 3.186], [9.265, 4.55, 0.249], [9.181, 2.977, 7.088], [6.382, 4.287, 10.285], [8.5, 5.572, 2.88], [3.961, 7.989, 1.742], [1.916, 10.224, 5.305], [2.669, 7.9, 6.464], [8.269, 0.391, 7.976], [6.3, 1.733, 6.536], [4.207, 10.354, 6.893], [8.488, 9.066, 9.764], [10.527, 1.335, 3.343], [7.352, 6.801, 6.544], [4.821, 6.566, 6.853], [8.069, 0.636, 2.9], [5.699, 1.751, 3.028], [9.091, 0.277, 5.359], [0.942, 0.812, 0.549], [5.803, 1.63, 0.308], [2.719, 0.105, 9.493], [7.814, 2.587, 4.632], [1.175, 8.774, 0.394], [3.911, 3.459, 0.076], [6.236, 5.527, 4.698], [3.521, 1.135, 1.56], [2.811, 3.76, 3.827], [1.629, 3.26, 1.476], [9.922, 6.154, 6.58], [5.588, 10.032, 1.627], [2.686, 5.665, 1.816], [6.142, 4.335, 6.975], [8.496, 6.634, 8.829], [3.904, 3.013, 6.201], [4.111, 6.504, 3.803], [9.948, 9.281, 3.386], [0.562, 5.05, 3.143], [1.568, 2.726, 9.259], [6.101, 7.883, 9.535], [1.265, 3.234, 6.034], [1.763, 7.777, 3.288], [5.842, 5.499, 2.014], [0.19, 10.197, 8.781], [4.248, 9.549, 3.863], [7.92, 6.956, 0.72]], "Si": [[1.282, 10.112, 10.094], [5.324, 2.927, 7.011], [5.695, 6.297, 3.391], [2.624, 3.833, 5.457], [3.02, 7.001, 2.716], [5.105, 1.046, 1.689], [6.114, 5.803, 6.285], [9.448, 0.216, 3.736], [8.761, 6.995, 7.277], [9.208, 9.727, 8.466], [5.064, 8.878, 2.636], [3.183, 6.448, 7.015], [7.296, 2.055, 3.196], [5.384, 3.052, 10.116], [7.642, 7.634, 9.858], [1.899, 4.389, 2.603]], "Sr": [[1.794, 10.297, 2.719], [9.644, 4.335, 4.828], [0.446, 8.183, 5.35], [9.915, 2.397, 1.248], [5.21, 10.188, 9.08], [1.946, 1.23, 7.295], [10.257, 7.259, 1.868], [4.382, 6.102, 10.347], [0.243, 4.585, 8.443]], "Ta": [[8.209, 1.613, 6.417], [7.764, 5.002, 1.297]], "Ti": [[2.428, 2.187, 0.15], [3.466, 9.428, 5.624]]}}, "structure_relaxed_by_dft": {"cubic_cell_side_angstrom": 10.557, "positions_angstrom": {"O": [[4.921, 2.742, 8.596], [2.694, 5.396, 5.953], [7.734, 3.079, 2.09], [2.849, 6.075, 8.472], [9.291, 8.539, 7.311], [6.2, 7.849, 3.14], [9.312, 4.538, 0.409], [9.187, 2.952, 6.976], [6.429, 4.254, 10.311], [8.447, 5.601, 2.926], [3.941, 7.995, 1.732], [1.951, 10.238, 5.305], [2.655, 7.922, 6.451], [8.318, 0.364, 7.958], [6.299, 1.792, 6.725], [4.218, 10.346, 6.823], [8.401, 9.024, 9.757], [10.462, 1.34, 3.201], [7.433, 6.805, 6.489], [4.871, 6.702, 6.761], [8.004, 0.577, 2.931], [5.669, 1.735, 2.926], [9.16, 0.337, 5.337], [1.106, 0.825, 0.476], [5.796, 1.606, 0.202], [2.715, 10.237, 9.341], [7.701, 2.507, 4.661], [1.026, 8.776, 0.493], [3.95, 3.498, 0.26], [6.231, 5.535, 4.681], [3.52, 1.106, 1.444], [2.764, 3.794, 3.84], [1.467, 3.381, 1.53], [9.983, 6.129, 6.608], [5.586, 10.0, 1.537], [2.61, 5.721, 1.859], [6.163, 4.434, 7.006], [8.471, 6.591, 8.84], [4.003, 3.074, 6.125], [4.096, 6.553, 3.827], [9.941, 9.282, 3.405], [0.548, 5.175, 3.315], [1.743, 2.725, 9.282], [6.05, 7.782, 9.513], [1.371, 3.205, 6.123], [1.774, 7.85, 3.334], [5.801, 5.464, 2.025], [0.137, 10.175, 8.867], [4.279, 9.582, 3.816], [7.86, 6.908, 0.726]], "Si": [[1.312, 10.02, 10.105], [5.334, 3.035, 7.056], [5.665, 6.297, 3.375], [2.677, 3.848, 5.472], [2.997, 7.054, 2.744], [5.103, 1.016, 1.59], [6.146, 5.87, 6.255], [9.432, 0.218, 3.701], [8.809, 6.95, 7.31], [9.194, 9.681, 8.501], [5.071, 8.883, 2.6], [3.254, 6.515, 6.995], [7.25, 2.008, 3.189], [5.36, 3.088, 10.142], [7.593, 7.571, 9.855], [1.817, 4.485, 2.684]], "Sr": [[1.78, 10.322, 2.703], [9.485, 4.342, 4.78], [0.444, 8.217, 5.369], [9.778, 2.245, 1.028], [5.102, 10.018, 9.057], [2.071, 1.133, 7.344], [10.188, 7.282, 1.901], [4.401, 6.07, 10.446], [0.687, 4.584, 8.166]], "Ta": [[8.182, 1.587, 6.42], [7.779, 4.981, 1.344]], "Ti": [[2.394, 2.355, 0.314], [3.483, 9.413, 5.569]]}}, "run_times": ["a learned potential's quench at 7 K/ps in LAMMPS, 4 melts to a run, 4 runs (398 to 400 atoms): 2,957 to 3,375 s each on 4 vCPUs (AMD EPYC).", "a learned potential's quench of 6 small cells in LAMMPS (79 atoms): 182 s on 4 vCPUs (AMD EPYC).", "r²SCAN relaxation, 6 runs (79 to 82 atoms): 48 to 111 s each on 16 vCPUs (AMD EPYC, Intel Xeon).", "r²SCAN single point, 6 runs (79 to 82 atoms): 6 to 14 s each on 16 vCPUs (AMD EPYC, Intel Xeon).", "HSE06 single point, 6 runs (79 to 82 atoms): 13 to 31 s each on 16 vCPUs (AMD EPYC, Intel Xeon)."]}